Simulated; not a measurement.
{"material": "Fd-3m Bi₂Ir₂O₇(111) on R-3m YOF(0001)", "family": "metals on semiconductors and insulators", "design": {"substrate": "YOF", "film": "Bi2Ir2O7", "fit": 1}, "method": "One abrupt interface between two stoichiometric slabs in vacuum, at 0 K, with the film strained to the substrate. Indices are on the axes of each space group's standard setting. Each crystal was relaxed beforehand in r²SCAN+rVV10 in VASP. The learned potential PET-MAD ranked its faces and endings, and with D3 chose the arrangement, and but for magnetic metals and some other magnets set the film's thinning and inner displacements and each slab's far face, which DFT holds as they are. r²SCAN+rVV10 in our DFT code (PAW, 480 eV, dipole correction) relaxed up to 6 Å on each side of the interface, and the same atoms of each slab alone, for up to three pairs of endings. The values are those of the pair with the highest work of separation less the cost of its two cuts, which is the potential's less what the bare slabs gain in DFT. Band edges are those of the unstrained bulk crystals in HSE06, plus any spin–orbit shift from r²SCAN in VASP, lined up by the atoms' potentials in each slab's middle, and followed to the interface along any field there.", "check_against_measurements": {"summary": "The barriers were compared with published measurements on 249 pairs, whatever face was measured and with a pair's two barriers related by its measured gap, and were 0.45 eV off for electrons and 0.53 for holes (root mean square), with the largest misses on wide gaps. Their differences between two substrates under one metal beat predicting none, though for electrons only narrowly without the gaps of over 5 eV, but those between two metals on one substrate didn't: they were 0.44 eV off against 0.38, though 70% of those measured at 0.2 eV or more had the right sign. The works were compared with those of 62 pairs, mostly from liquid drops on ceramics or glass and then raised by 28% (the median by which the solid metals' calculated surface energies exceed their liquids' measured surface tensions), and were 0.76 J/m² too high on average, most of all on nitrides, SiC and diamond, and their differences were worse than predicting none (1.04 against 0.54 J/m²). The dipole is unchecked. Where two metals' barriers were calculated to differ by 0.65 eV or more, the measured difference was typically a third of that, so a ranking of metals is the calculation's, and may not hold in real contacts. The 25 electron barriers that were calculated at 0.6 eV or less, with 1.5 eV or more for holes, were 0.5 eV too low on average. About a fifth of the library was added after this comparison: most of its magnets, ordered alloys and semimetals, every crystal of over 24 atoms, and those with Pr, Nd or a noble gas. Eleven electron barriers with those metals, seven of them Cr's, were then 0.77 eV off, or 0.43 without Cr on BN, which was 2.2 eV too low. Three more were stopped unfinished.", "properties": {"electron barrier": {"bar": "missed, with an error in a change of substrate of 0.63 eV, against a bar of 0.40 and 1.31 for predicting no change", "least_change_taken_as_resolved": "0.65 eV"}, "hole barrier": {"bar": "missed, with an error in a change of substrate of 0.80 eV, against a bar of 0.40 and 1.71 for predicting no change", "least_change_taken_as_resolved": "0.8 eV"}}, "failed": {"a barrier's change between two metals on one substrate": "an error of 0.44 eV, against a bar of 0.40 and 0.38 for predicting no change", "work of separation": "an error in a change of 1.04 J/m², against a bar of 0.45 and 0.54 for predicting no change"}}, "known_limit": "Against measurements of liquid metals on crystals with a gap, this method's works of separation did worse than predicting no change. They are those of ideal, clean faces, and can be many times the measured ones, above all on diamond, SiC and nitrides. Our DFT code often warns that a k-mesh, which is shifted off Γ, lacks the crystal's symmetry. For 107 bulk crystals with that warning, the HSE06 gaps were within 0.1 eV of VASP's. Its effect on the slabs is untested.", "warnings": ["Nothing tests how far the two crystals would react in time, or whether this interface could be grown. Other faces, endings or oxygen contents can give very different values."], "substrate": {"formula": "YOF", "space_group": "R-3m", "lattice_lengths_A": [3.786, 3.786, 18.832], "face": "(0001)", "cells_in_the_ending": 1, "outer_planes_before_relaxing": "F, Y at 1.0 Å, O at 1.6 Å", "on_the_relaxed_bare_face": "each element's outermost atom lies at a depth of 0.0 Å for F, 1.1 Å for Y and 1.6 Å for O", "hse06_gap_eV": 6.66, "r2scan_rvv10_gap_without_spin_orbit_coupling_eV": 5.47, "spin_orbit_coupling_included": true, "bare_ionisation_energy_eV": 7.53, "bare_electron_affinity_eV": 0.87}, "film": {"formula": "Bi2Ir2O7", "space_group": "Fd-3m", "lattice_lengths_A": [10.308, 10.308, 10.308], "face": "(111)", "cells_in_the_ending": 1, "outer_planes_before_relaxing": "O₃, BiIr₃ at 0.5 Å, O₃ at 1.0 Å, O₄ at 2.5 Å", "on_the_relaxed_bare_face": "each element's outermost atom lies at a depth of 0.0 Å for O, 0.1 Å for Bi and 0.4 Å for Ir", "note": "The lattice lengths are the unstrained crystal's, and the bare levels the strained film's.", "bare_work_function_eV": 3.93}, "fit": "1 cell of Bi₂Ir₂O₇(111) on 4 of YOF(0001), with [01-1] along [1-210], in 49.7 Å² and 116 atoms; the film is strained by +3.9% and +3.9% in the plane and −2.9% along its normal", "values": {"electron_barrier_eV": 3.01, "hole_barrier_eV": 3.65, "work_of_separation_J_per_m2": 1.22, "shortest_distance_across_A": 2.13, "interface_dipole_eV": 0.05}, "standard_errors": {}, "definitions": {"electron_barrier_eV": "The substrate's conduction edge less the Fermi level.", "hole_barrier_eV": "The Fermi level less the substrate's valence edge.", "work_of_separation_J_per_m2": "The energy to part the interface into two relaxed slabs, with the film still strained.", "shortest_distance_across_A": "The shortest distance between an atom of the substrate and one of the film.", "interface_dipole_eV": "How far joining raises the film's levels against the substrate's, from where a common vacuum level puts them."}, "search": ["the learned potential PET-MAD, with D3's dispersion, relaxed 32 placings of 2 pairs of endings, and has a work of separation of 1.40 J/m² for this one", "YOF ends, before relaxing and in one cell of its face, in F, Y at 1.0 Å, O at 1.6 Å", "Bi₂Ir₂O₇ ends, before relaxing and in one cell of its face, in O₃, BiIr₃ at 0.5 Å, O₃ at 1.0 Å, O₄ at 2.5 Å"], "other_endings": ["in the same DFT with Bi₂Ir₂O₇ ending in O₄, Bi₃Ir at 1.0 Å, O₄ at 1.9 Å, which ranks 0.08 J/m² behind: electron barrier 5.01 eV, hole barrier 1.65 eV, dipole −0.17 eV and work of separation 1.14 J/m², with a bare work function of 5.70 eV for Bi₂Ir₂O₇ and Bi–F nearest across (its joined cell's furthest atom, of F, moved 0.49 Å)"], "bonding": "shortest distance across 2.13 Å (Ir–F, the film's atom first); contacts within 1.17 times their covalent radii and 0.7 Å of both atoms' shortest: Ir–F 6.0 per nm² at 2.13 Å, Bi–F 2.0 per nm² at 2.39 Å, O–Y 6.0 per nm² at 2.57–2.63 Å", "structure": {"cell_A": [[7.572, 0.0, 0.0], [-3.786, 6.558, 0.0], [0.0, 0.0, 43.2]], "symbols": "F Y O O Y F F Y O O Y F F Y O O Y F F Y O O Y F F Y O O Y F F Y O O Y F F Y O O Y F F Y O O Y F F Y O O Y F F Y O O Y F F Y O O Y F F Y O O Y F O O O O Bi Bi Bi Ir O O O O O O O Bi Ir Ir Ir O O O O O O O Bi Bi Bi Ir O O O O O O O Bi Ir Ir Ir O O O", "substrate_atoms": 72, "positions_from_the_learned_potential_A": [[1.9, 1.1, 6.94], [0.0, 2.19, 8.0], [0.0, 0.0, 8.57], [0.0, 2.19, 10.26], [5.68, 3.28, 10.82], [1.89, 1.09, 11.88], [1.89, 3.28, 13.24], [1.89, 1.09, 14.28], [0.0, 2.19, 14.84], [1.89, 1.09, 16.56], [0.0, 2.19, 17.11], [0.0, 0.0, 18.16], [0.0, 2.18, 19.56], [5.67, 3.27, 20.57], [1.88, 1.09, 21.16], [1.89, 3.28, 22.84], [1.88, 1.09, 23.41], [0.01, 2.38, 24.52], [0.0, 4.38, 6.94], [-1.89, 5.46, 8.0], [-1.89, 3.28, 8.57], [-1.89, 5.47, 10.26], [7.57, 0.0, 10.82], [0.0, 4.37, 11.88], [-0.0, 6.56, 13.24], [0.0, 4.37, 14.28], [-1.89, 5.46, 14.84], [-0.0, 4.37, 16.56], [-1.89, 5.46, 17.11], [-1.89, 3.28, 18.16], [-1.9, 5.47, 19.56], [3.78, 6.56, 20.57], [-0.0, 4.37, 21.1], [3.78, 0.0, 22.84], [-0.0, 4.37, 23.29], [-1.72, 5.36, 24.52], [5.68, 1.1, 6.94], [3.79, 2.19, 8.0], [3.79, 0.0, 8.57], [3.79, 2.19, 10.26], [1.89, 3.28, 10.82], [5.68, 1.09, 11.88], [5.68, 3.28, 13.24], [5.68, 1.09, 14.28], [3.79, 2.19, 14.84], [5.68, 1.09, 16.56], [3.79, 2.19, 17.11], [3.79, 0.0, 18.16], [3.79, 2.19, 19.57], [1.9, 3.28, 20.56], [5.69, 1.08, 21.17], [5.68, 3.28, 22.84], [5.68, 1.09, 23.43], [3.78, 2.18, 24.25], [3.79, 4.38, 6.94], [1.89, 5.46, 8.0], [1.89, 3.28, 8.57], [1.89, 5.47, 10.26], [3.79, 0.0, 10.82], [3.79, 4.37, 11.88], [3.79, 6.56, 13.24], [3.79, 4.37, 14.28], [1.89, 5.46, 14.84], [3.79, 4.37, 16.56], [1.89, 5.46, 17.11], [1.89, 3.28, 18.16], [1.9, 5.47, 19.55], [3.79, 0.01, 20.56], [3.79, 4.39, 21.17], [7.57, 0.0, 22.95], [3.79, 4.38, 23.45], [1.72, 5.37, 24.52], [3.87, 0.49, 36.24], [5.19, 3.08, 36.24], [2.29, 2.91, 36.26], [3.79, 6.54, 35.88], [0.39, 2.11, 35.35], [-2.14, 5.15, 35.33], [1.76, 5.81, 35.33], [3.79, 2.17, 35.36], [0.01, 4.35, 34.66], [3.83, 3.91, 34.3], [2.25, 1.35, 34.3], [5.26, 1.25, 34.3], [2.23, 5.67, 32.87], [0.01, 1.77, 32.87], [-2.25, 5.63, 32.88], [-0.01, 4.33, 32.49], [3.77, 4.36, 32.39], [5.68, 1.09, 32.38], [1.9, 1.07, 32.38], [5.33, 3.07, 31.94], [3.79, 0.39, 31.93], [2.23, 3.05, 31.94], [3.73, 4.78, 30.45], [1.56, 0.82, 30.45], [6.06, 0.91, 30.45], [-0.01, 4.35, 30.1], [-0.12, 6.54, 29.57], [1.94, 3.4, 29.48], [-1.83, 3.18, 29.46], [3.79, 6.55, 29.48], [3.77, 2.15, 28.77], [-0.02, 1.79, 28.54], [2.25, 5.64, 28.52], [-2.23, 5.66, 28.53], [-1.55, 3.46, 27.04], [-0.0, 6.18, 26.98], [1.57, 3.47, 27.02], [3.72, 2.01, 26.63], [0.0, 2.15, 26.63], [-1.94, 5.47, 26.63], [1.95, 5.49, 26.62], [1.54, 0.88, 26.16], [3.78, 4.82, 26.11], [6.05, 0.88, 26.14]], "relaxed_positions_A": [[1.9, 1.1, 6.94], [0.0, 2.19, 8.0], [0.0, 0.0, 8.57], [0.0, 2.19, 10.26], [5.68, 3.28, 10.82], [1.89, 1.09, 11.88], [1.89, 3.28, 13.24], [1.89, 1.09, 14.28], [0.0, 2.19, 14.84], [1.89, 1.09, 16.56], [0.0, 2.19, 17.11], [0.0, 0.0, 18.16], [-0.0, 2.18, 19.52], [5.66, 3.27, 20.57], [1.88, 1.08, 21.14], [1.9, 3.28, 22.81], [1.88, 1.09, 23.42], [0.01, 2.37, 24.44], [0.0, 4.38, 6.94], [-1.89, 5.46, 8.0], [-1.89, 3.28, 8.57], [-1.89, 5.47, 10.26], [7.57, 0.0, 10.82], [0.0, 4.37, 11.88], [0.0, 6.56, 13.24], [0.0, 4.37, 14.28], [-1.89, 5.46, 14.84], [0.0, 4.37, 16.56], [-1.89, 5.46, 17.11], [-1.89, 3.28, 18.16], [-1.9, 5.47, 19.52], [3.78, 6.56, 20.58], [0.0, 4.37, 21.08], [3.78, 0.0, 22.81], [0.0, 4.37, 23.28], [-1.73, 5.37, 24.43], [5.68, 1.1, 6.94], [3.79, 2.19, 8.0], [3.79, 0.0, 8.57], [3.79, 2.19, 10.26], [1.89, 3.28, 10.82], [5.68, 1.09, 11.88], [5.68, 3.28, 13.24], [5.68, 1.09, 14.28], [3.79, 2.19, 14.84], [5.68, 1.09, 16.56], [3.79, 2.19, 17.11], [3.79, 0.0, 18.16], [3.79, 2.19, 19.53], [1.91, 3.27, 20.57], [5.69, 1.08, 21.14], [5.68, 3.28, 22.82], [5.69, 1.09, 23.44], [3.78, 2.18, 24.2], [3.79, 4.38, 6.94], [1.89, 5.46, 8.0], [1.89, 3.28, 8.57], [1.89, 5.47, 10.26], [3.79, 0.0, 10.82], [3.79, 4.37, 11.88], [3.79, 6.56, 13.24], [3.79, 4.37, 14.28], [1.89, 5.46, 14.84], [3.79, 4.37, 16.56], [1.89, 5.46, 17.11], [1.89, 3.28, 18.16], [1.9, 5.47, 19.52], [3.79, 0.01, 20.56], [3.79, 4.39, 21.14], [7.57, -0.0, 22.91], [3.79, 4.38, 23.46], [1.73, 5.38, 24.43], [3.87, 0.48, 36.13], [5.19, 3.08, 36.14], [2.28, 2.91, 36.15], [3.79, 6.53, 35.77], [0.38, 2.11, 35.25], [-2.14, 5.15, 35.22], [1.75, 5.8, 35.22], [3.78, 2.16, 35.25], [0.0, 4.35, 34.56], [3.83, 3.91, 34.2], [2.24, 1.35, 34.19], [5.26, 1.24, 34.19], [2.23, 5.66, 32.77], [0.01, 1.77, 32.77], [-2.26, 5.63, 32.77], [-0.01, 4.32, 32.38], [3.77, 4.35, 32.28], [5.67, 1.08, 32.28], [1.89, 1.07, 32.28], [5.32, 3.07, 31.83], [3.79, 0.39, 31.82], [2.23, 3.05, 31.83], [3.72, 4.77, 30.34], [1.55, 0.82, 30.34], [6.06, 0.91, 30.34], [-0.01, 4.35, 29.98], [-0.15, 6.53, 29.47], [1.94, 3.41, 29.41], [-1.81, 3.16, 29.38], [3.78, 6.54, 29.39], [3.77, 2.15, 28.71], [-0.02, 1.79, 28.46], [2.23, 5.63, 28.45], [-2.23, 5.64, 28.45], [-1.57, 3.45, 26.97], [-0.01, 6.19, 26.95], [1.57, 3.45, 26.96], [3.73, 2.05, 26.59], [-0.0, 2.13, 26.55], [-1.95, 5.47, 26.55], [1.94, 5.48, 26.54], [1.54, 0.88, 26.02], [3.78, 4.8, 25.99], [6.04, 0.88, 26.01]], "largest_force_eV_per_A": 0.123}, "run_times": ["structure search with the learned potential PET-MAD and D3 (116 atoms): 342 s on 16 vCPUs (Intel Xeon).", "r²SCAN+rVV10 potentials and edges of a bulk crystal in our DFT code (6 atoms): 11 s on 16 vCPUs (AMD EPYC).", "HSE06 band edges of a bulk crystal in our DFT code (6 atoms): 9 s on 16 vCPUs (AMD EPYC).", "r²SCAN+rVV10 relaxation of a slab in our DFT code, 5 runs (44 to 116 atoms): 79 to 1,160 s each on 16 vCPUs (AMD EPYC, Intel Xeon).", "r²SCAN+rVV10 single point of a slab in our DFT code, 5 runs (44 to 116 atoms): 39 to 329 s each on 16 vCPUs (AMD EPYC, Intel Xeon)."]}